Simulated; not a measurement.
{"series": "Adsorption of Ru(EtCp)2 on hydroxylated crystalline oxides", "what_changes": "the oxide", "about": "These values are gathered from the members' own records, and the series may have further members that aren't given here. A pair of members is compared in the methods that have both. The methods disagree on it if two put it in opposite orders, each by more than any stated margin, and it's otherwise too close to tell if one is within that margin. Signs are counted likewise. A percentage is null where the mean size is within the margin. Agreement between methods doesn't show that they're right.", "quantities": [{"quantity": "adsorption energy, in eV", "methods_and_checks": ["Plane-wave PAW DFT, with one adsorbate in a periodic slab's cell. A learned potential proposed the poses, r²SCAN+rVV10 relaxed the best, and the other functionals took its lowest structure, which they relaxed again on metals and left as it was elsewhere, so another form may be lower in them. Each value is for the lowest structure found in which the adsorbate stays whole, counted from the clean slab and the free adsorbate, and is negative for binding. A member that reacted in every start, or in effect in its lowest structure, is missing. Reactions weren't searched for and no barrier was calculated, so a member with no remark on a lower product may be only metastable too. Members can also differ in their cell, as each one's coverage shows, and unlike surfaces in their slab's thickness and in how fully they're ended."], "members": [{"member": "hydroxylated α-Al₂O₃(0001), with 15.3 bridging OH per nm²", "note": "0.7 per nm²; no bond to the surface; its class is unchecked against measurements", "r²SCAN+rVV10": -1.03, "rev-vdW-DF2": -0.89, "RPBE-D3": -1.07, "HSE06-D3": -1.15, "ωB97M-V": -1.13}, {"member": "hydroxylated anatase TiO₂(001), with 4.7 terminal OH per nm²", "note": "0.8 per nm²; Ru partly bonded to the surface's H at 2.46 Å; its class is unchecked against measurements", "r²SCAN+rVV10": -1.05, "rev-vdW-DF2": -0.9, "RPBE-D3": -1.18, "HSE06-D3": -1.23, "ωB97M-V": -1.09}, {"member": "hydroxylated wurtzite ZnO(0001), with 5.6 bridging OH per nm²", "note": "0.9 per nm²; no bond to the surface; its class is unchecked against measurements", "r²SCAN+rVV10": -1.16, "rev-vdW-DF2": -0.86, "RPBE-D3": -1.22, "HSE06-D3": -1.17, "ωB97M-V": -1.19}, {"member": "hydroxylated β-Ga₂O₃(010), with 5.8 terminal OH and 5.8 bridging OH per nm²", "note": "0.7 per nm²; no bond to the surface; counted from a metastable form of the clean slab; its class is unchecked against measurements", "r²SCAN+rVV10": -1.08, "rev-vdW-DF2": -0.87, "RPBE-D3": -0.95, "HSE06-D3": -1.07, "ωB97M-V": -1.13}, {"member": "hydroxylated bixbyite Y₂O₃(111), with 3.1 bridging OH per nm²", "note": "0.5 per nm²; C partly bonded to the surface's Y at 3.07 Å; its class is unchecked against measurements", "r²SCAN+rVV10": -1.19, "rev-vdW-DF2": -0.95, "RPBE-D3": -1.12, "HSE06-D3": -1.42, "ωB97M-V": -1.25}, {"member": "hydroxylated monoclinic ZrO₂(-111), with 4.5 bridging OH per nm²", "note": "0.8 per nm²; C bonded to the surface's Zr at 2.89 Å; its class is unchecked against measurements", "r²SCAN+rVV10": -1.06, "rev-vdW-DF2": -0.84, "RPBE-D3": -0.98, "HSE06-D3": -1.24, "ωB97M-V": -1.16}, {"member": "hydroxylated bixbyite In₂O₃(111), with 3.4 bridging OH per nm²", "note": "0.6 per nm²; no bond to the surface; its class is unchecked against measurements", "r²SCAN+rVV10": -1.23, "rev-vdW-DF2": -0.95, "RPBE-D3": -1.11, "HSE06-D3": -1.38, "ωB97M-V": -1.28}, {"member": "hydroxylated rutile SnO₂(110), with 4.7 terminal OH and 4.7 bridging OH per nm²", "note": "0.8 per nm²; no bond to the surface; its class is unchecked against measurements; its own record has a doubt", "r²SCAN+rVV10": -0.85, "rev-vdW-DF2": -0.75, "RPBE-D3": -0.82, "HSE06-D3": -0.88}, {"member": "hydroxylated hexagonal La₂O₃(0001), with 10.0 OH per nm²", "note": "0.8 per nm²; H partly bonded to the surface's La at 2.89 Å; counted from a metastable form of the clean slab; its class is unchecked against measurements", "r²SCAN+rVV10": -1.03, "rev-vdW-DF2": -0.8, "RPBE-D3": -1.04, "HSE06-D3": -1.24, "ωB97M-V": -1.08}, {"member": "hydroxylated monoclinic HfO₂(-111), with 2.3 terminal OH and 2.3 bridging OH per nm²", "note": "0.8 per nm²; C partly bonded to the surface's Hf at 2.94 Å; its class is unchecked against measurements", "r²SCAN+rVV10": -1.14, "rev-vdW-DF2": -0.87, "RPBE-D3": -0.96, "HSE06-D3": -1.29, "ωB97M-V": -1.21}], "agreement": {"margin": 0.05, "all methods": {"on_each_member's_sign": {"agree": 10, "disagree": 0}, "on_each_pair's_order": {"agree": 15, "disagree": 16, "too_close_to_tell": 14}}, "rev-vdW-DF2 against r²SCAN+rVV10": {"on_each_member's_sign": {"agree": 10, "disagree": 0}, "on_each_pair's_order": {"agree": 20, "disagree": 0, "too_close_to_tell": 25}, "mean_difference": 0.214, "mean_absolute_difference_as_percent_of_the_mean_size": 19.8, "mean_absolute_difference_in_changes_between_members_as_percent_of_their_mean_size": 63.5}, "RPBE-D3 against r²SCAN+rVV10": {"on_each_member's_sign": {"agree": 10, "disagree": 0}, "on_each_pair's_order": {"agree": 20, "disagree": 6, "too_close_to_tell": 19}, "mean_difference": 0.037, "mean_absolute_difference_as_percent_of_the_mean_size": 7.9, "mean_absolute_difference_in_changes_between_members_as_percent_of_their_mean_size": 95.4}, "HSE06-D3 against r²SCAN+rVV10": {"on_each_member's_sign": {"agree": 10, "disagree": 0}, "on_each_pair's_order": {"agree": 25, "disagree": 3, "too_close_to_tell": 17}, "mean_difference": -0.125, "mean_absolute_difference_as_percent_of_the_mean_size": 11.7, "mean_absolute_difference_in_changes_between_members_as_percent_of_their_mean_size": 81.9}, "ωB97M-V against r²SCAN+rVV10": {"on_each_member's_sign": {"agree": 9, "disagree": 0}, "on_each_pair's_order": {"agree": 20, "disagree": 0, "too_close_to_tell": 16}, "mean_difference": -0.0611, "mean_absolute_difference_as_percent_of_the_mean_size": 5.5, "mean_absolute_difference_in_changes_between_members_as_percent_of_their_mean_size": 32.3}}}]}